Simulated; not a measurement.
{"series": "Adsorption of aniline on bixbyite Y₂O₃(111)", "what_changes": "how the surface is ended", "about": "These values are gathered from the members' own records, and the series may have further members that aren't given here. A pair of members is compared in the methods that have both. The methods disagree on it if two put it in opposite orders, each by more than any stated margin, and it's otherwise too close to tell if one is within that margin. Signs are counted likewise. A percentage is null where the mean size is within the margin. Agreement between methods doesn't show that they're right.", "quantities": [{"quantity": "adsorption energy, in eV", "methods_and_checks": ["Plane-wave PAW DFT, with one adsorbate in a periodic slab's cell. A learned potential proposed the poses, r²SCAN+rVV10 relaxed the best, and the other functionals took its lowest structure, which they relaxed again on metals and left as it was elsewhere, so another form may be lower in them. Each value is for the lowest structure found in which the adsorbate stays whole, counted from the clean slab and the free adsorbate, and is negative for binding. A member that reacted in every start, or in effect in its lowest structure, is missing. Reactions weren't searched for and no barrier was calculated, so a member with no remark on a lower product may be only metastable too. Members can also differ in their cell, as each one's coverage shows, and unlike surfaces in their slab's thickness and in how fully they're ended."], "members": [{"member": "bare bixbyite Y₂O₃(111)", "note": "0.5 per nm²; N bonded to the surface's Y at 2.59 Å, hydrogen-bonded", "r²SCAN+rVV10": -1.8, "rev-vdW-DF2": -1.58, "RPBE-D3": -1.51, "HSE06-D3": -1.92, "ωB97M-V": -1.88}, {"member": "fluorinated bixbyite Y₂O₃(111), with 3.1 bridging F per nm²", "note": "0.5 per nm²; N bonded to the surface's Y at 2.56 Å, hydrogen-bonded; its class is unchecked against measurements", "r²SCAN+rVV10": -1.78, "rev-vdW-DF2": -1.57, "RPBE-D3": -1.59, "HSE06-D3": -1.98, "ωB97M-V": -1.86}, {"member": "fluorinated bixbyite Y₂O₃(111), with 9.3 F per nm²", "note": "0.5 per nm²; N bonded to the surface's Y at 2.61 Å; its class is unchecked against measurements", "r²SCAN+rVV10": -1.13, "rev-vdW-DF2": -0.96, "RPBE-D3": -0.94, "HSE06-D3": -1.23, "ωB97M-V": -1.18}, {"member": "hydroxylated bixbyite Y₂O₃(111), with 3.1 bridging OH per nm²", "note": "0.5 per nm²; N bonded to the surface's Y at 2.56 Å, hydrogen-bonded, with 1 Y–O bond of the slab opened; its class is unchecked against measurements", "r²SCAN+rVV10": -1.44, "rev-vdW-DF2": -1.21, "RPBE-D3": -1.29, "HSE06-D3": -1.67, "ωB97M-V": -1.47}], "agreement": {"margin": 0.05, "all methods": {"on_each_member's_sign": {"agree": 4, "disagree": 0}, "on_each_pair's_order": {"agree": 5, "disagree": 0, "too_close_to_tell": 1}}, "rev-vdW-DF2 against r²SCAN+rVV10": {"on_each_member's_sign": {"agree": 4, "disagree": 0}, "on_each_pair's_order": {"agree": 5, "disagree": 0, "too_close_to_tell": 1}, "mean_difference": 0.207, "mean_absolute_difference_as_percent_of_the_mean_size": 13.5, "mean_absolute_difference_in_changes_between_members_as_percent_of_their_mean_size": 8.1}, "RPBE-D3 against r²SCAN+rVV10": {"on_each_member's_sign": {"agree": 4, "disagree": 0}, "on_each_pair's_order": {"agree": 5, "disagree": 0, "too_close_to_tell": 1}, "mean_difference": 0.205, "mean_absolute_difference_as_percent_of_the_mean_size": 13.3, "mean_absolute_difference_in_changes_between_members_as_percent_of_their_mean_size": 17.9}, "HSE06-D3 against r²SCAN+rVV10": {"on_each_member's_sign": {"agree": 4, "disagree": 0}, "on_each_pair's_order": {"agree": 5, "disagree": 0, "too_close_to_tell": 1}, "mean_difference": -0.162, "mean_absolute_difference_as_percent_of_the_mean_size": 10.6, "mean_absolute_difference_in_changes_between_members_as_percent_of_their_mean_size": 20.0}, "ωB97M-V against r²SCAN+rVV10": {"on_each_member's_sign": {"agree": 4, "disagree": 0}, "on_each_pair's_order": {"agree": 5, "disagree": 0, "too_close_to_tell": 1}, "mean_difference": -0.06, "mean_absolute_difference_as_percent_of_the_mean_size": 3.9, "mean_absolute_difference_in_changes_between_members_as_percent_of_their_mean_size": 7.7}}}]}